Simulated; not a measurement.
{"formula": "LiBaLaS3", "space_group": "Pnma", "property": "effective masses", "method": {"name": "r²SCAN without spin–orbit coupling or phonons, as the bare bands' conductivity masses, averaged over each edge's carriers at 300 K", "program": "The DFT code and BoltzTraP2 26.3.1", "known_error": "In our tests against HSE06 with spin–orbit coupling, r²SCAN's mean masses were 8% off for the electrons of 12 semiconductors and 13% off for the holes of nine, which were mostly too light."}, "notes": ["A carrier's mass is the harmonic mean over directions.", "The distance to the next band is the least at one k-point, among the states within 0.1 eV of the edge.", "The remaining notes are on the crystal's structure and ground state.", "The gap in r²SCAN is typically 20 to 30% too narrow, by our tests."], "caution": "The crystal's structure or ground state is in some doubt; see the notes after the results.", "structure": {"cell": {"a": 11.445, "b": 4.343, "c": 11.734}, "sites": [["Li", "4c", 0.2495, 0.25, 0.2097], ["Ba", "4c", 0.1816, 0.25, 0.4947], ["La", "4c", 0.0088, 0.25, 0.8212], ["S", "4c", 0.1115, 0.25, 0.0564], ["S", "4c", 0.2713, 0.25, 0.7934], ["S", "4c", 0.4513, 0.25, 0.153]], "relaxed_in": "r²SCAN", "starting_structure": "a guess, made by putting other elements into another crystal's structure, and relaxing or resizing it with learned potentials"}, "values": {"electron_mass_mₑ": 0.81, "electron_masses_by_direction_mₑ": {"along b": 0.61, "along a": 0.85, "along c": 1.1}, "electron_density_of_states_mass_mₑ": 0.83, "effective_density_of_conduction_states_at_300_K_per_cm3": 1.9e+19, "conduction_bottom_at": "Γ", "distance_to_the_next_conduction_band_eV": 0.38, "hole_mass_mₑ": 1.4, "hole_masses_by_direction_mₑ": {"along a": 1.1, "along c": 1.4, "along b": 1.8}, "hole_density_of_states_mass_mₑ": 1.6, "effective_density_of_valence_states_at_300_K_per_cm3": 4.9e+19, "valence_top_at": "Γ", "distance_to_the_next_valence_band_eV": 0.0}, "ground_state": {"method": "r²SCAN", "program": "dft", "energy_above_hull_meV_per_atom": 0, "magnetic_order": "none"}, "notes_on_the_results": {"notes": ["The remaining notes are on the crystal's structure and ground state.", "Learned potentials relaxed some other structures of this formula and put them higher, and DFT didn't calculate them, so one may still be lower."]}, "run_times": {"this_property": ["r²SCAN single point with band energies, 6 runs (24 atoms, 20 k-points): from 18 s (bands at 24 k-points) to 91 s (bands at 320 k-points) on 16 vCPUs (Intel Xeon), summing to 5.0 min.", "BoltzTraP2, band interpolation and Boltzmann transport (24 atoms, 8 bands, 476 irreducible k-points): 9 s on 4 vCPUs (Intel Xeon).", "Together these used 81 vCPU-minutes."]}}